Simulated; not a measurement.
{"series": "Core-level shifts of N in hexagonal La₂O₃", "what_changes": "its site, its partner and the charge", "about": "These values are gathered from the members' own records, and the series may have further members that aren't given here. A pair of members is compared in the methods that have both. The methods disagree on it if two put it in opposite orders, each by more than any stated margin, and it's otherwise too close to tell if one is within that margin. Signs are counted likewise. A percentage is null where the mean size is within the margin. Agreement between methods doesn't show that they're right.", "quantities": [{"quantity": "its N 1s shift, against the line of N_O(-1) in the same crystal, in eV", "methods_and_checks": ["Each is a ΔSCF shift in VASP, with a whole core hole, on r²SCAN's structure in a cell of 120 sites, and is positive for a higher binding energy. A small v is a vacancy. This method missed its lab check: r²SCAN's shifts of hosts' atoms were a mean 56% off those measured for the same bonds at surfaces, at interfaces and in films, mostly too large at charged defects and too small at neutral ones, and its shifts of guests were 89% off. That of Si–H in silicon had the wrong sign, and no metal's line was checked."], "members": [{"member": "Al_La–N_O(-1)", "note": "The N has 1 Al at 1.86 Å and 3 La at 2.42 to 2.51 Å. The site of O that holds N is of kind 2 of 2, which has 4 La at 2.37 to 2.45 Å in the perfect crystal.", "r²SCAN": 0.21, "HSE06": 0.24, "PBEsol": 0.17}, {"member": "F_O–N_O(-2)", "note": "The N has 4 La at 2.26 to 2.44 Å. The site of O that holds F is of kind 1 of 2, which has 6 La at 2.73 Å in the perfect crystal. The site of O that holds N is of kind 2 of 2, which has 4 La at 2.37 to 2.45 Å in the perfect crystal.", "r²SCAN": -0.26, "HSE06": -0.32, "PBEsol": -0.21}, {"member": "F_O–N_O(0)", "note": "The N has 4 La at 2.33 to 2.41 Å and 3 O at 2.97 to 2.99 Å. The site of O that holds F is of kind 1 of 2, which has 6 La at 2.73 Å in the perfect crystal. The site of O that holds N is of kind 2 of 2, which has 4 La at 2.37 to 2.45 Å in the perfect crystal.", "r²SCAN": 0.14, "HSE06": 0.15, "PBEsol": 0.14}, {"member": "Ge_La–N_O(+2)", "note": "The N has 1 O at 1.52 Å, 1 Ge at 1.86 Å and 2 La at 2.59 to 2.60 Å. The empty site of O is of kind 2 of 2, which has 4 La at 2.37 to 2.45 Å in the perfect crystal.", "r²SCAN": 3.85, "HSE06": 3.92, "PBEsol": 3.65}, {"member": "Ge_La–N_O(0)", "note": "The N has 1 Ge at 1.80 Å and 3 La at 2.49 to 2.67 Å. The site of O that holds N is of kind 2 of 2, which has 4 La at 2.37 to 2.45 Å in the perfect crystal.", "r²SCAN": 1.2, "HSE06": 1.25, "PBEsol": 1.11}, {"member": "Hf_La–N_O(-2)", "note": "The N has 1 Hf at 2.02 Å and 4 La at 2.44 to 3.28 Å. The site of O that holds N is of kind 2 of 2, which has 4 La at 2.37 to 2.45 Å in the perfect crystal.", "r²SCAN": 0.14, "HSE06": 0.15, "PBEsol": 0.15}, {"member": "Hf_La–N_O(0)", "note": "The N has 1 Hf at 1.96 Å and 3 La at 2.39 Å. The site of O that holds N is of kind 2 of 2, which has 4 La at 2.37 to 2.45 Å in the perfect crystal.", "r²SCAN": 0.81, "HSE06": 0.87, "PBEsol": 0.76}, {"member": "N_O–H_i(0)", "note": "The N has 1 H at 1.02 Å, 6 La at 2.68 to 2.88 Å and 6 O at 3.11 to 3.18 Å. A list of an atom's neighbours stops at twelve or fourteen, and may skip mere contacts, so more atoms can lie within its range of lengths. The site of O that holds N is of kind 1 of 2, which has 6 La at 2.73 Å in the perfect crystal.", "r²SCAN": 1.58, "HSE06": 1.64, "PBEsol": 1.42}, {"member": "N_O–Si_La(+2)", "note": "The N has 1 O at 1.54 Å, 1 Si at 1.77 Å and 2 La at 2.61 to 2.66 Å. The empty site of O is of kind 2 of 2, which has 4 La at 2.37 to 2.45 Å in the perfect crystal.", "r²SCAN": 3.46, "HSE06": 3.52, "PBEsol": 3.26}, {"member": "N_O–Si_La(-2)", "note": "The N has 1 Si at 1.81 Å and 5 La at 2.55 to 2.90 Å. The site of O that holds N is of kind 1 of 2, which has 6 La at 2.73 Å in the perfect crystal.", "r²SCAN": 0.37, "HSE06": 0.41, "PBEsol": 0.36}, {"member": "N_O–Si_La(0)", "note": "The N has 1 Si at 1.71 Å and 3 La at 2.50 to 2.62 Å. The site of O that holds N is of kind 2 of 2, which has 4 La at 2.37 to 2.45 Å in the perfect crystal.", "r²SCAN": 0.72, "HSE06": 0.76, "PBEsol": 0.64}, {"member": "N_O–Y_La(-1)", "note": "The N has 1 Y at 2.60 Å, 5 La at 2.64 to 2.79 Å and 6 O at 3.10 to 3.23 Å. The site of O that holds N is of kind 1 of 2, which has 6 La at 2.73 Å in the perfect crystal.", "r²SCAN": -0.14, "HSE06": -0.07, "PBEsol": -0.09}, {"member": "N_O–Zr_La(-2)", "note": "The N has 1 Zr at 2.09 Å and 5 La at 2.69 to 3.25 Å. The site of O that holds N is of kind 1 of 2, which has 6 La at 2.73 Å in the perfect crystal.", "r²SCAN": 0.11, "HSE06": 0.14, "PBEsol": 0.15}, {"member": "N_O–Zr_La(0)", "note": "The N has 1 Zr at 1.97 Å and 3 La at 2.39 Å. The site of O that holds N is of kind 2 of 2, which has 4 La at 2.37 to 2.45 Å in the perfect crystal.", "r²SCAN": 0.83, "HSE06": 0.88, "PBEsol": 0.78}, {"member": "N_O–v_O(+1)", "note": "The N has 6 La at 2.51 to 2.98 Å and 2 O at 3.16 Å. The empty site of O is of kind 2 of 2, which has 4 La at 2.37 to 2.45 Å in the perfect crystal. The site of O that holds N is of kind 1 of 2, which has 6 La at 2.73 Å in the perfect crystal.", "r²SCAN": 0.18, "HSE06": 0.26, "PBEsol": 0.2}, {"member": "N_O–v_O(-1)", "note": "The N has 4 La at 2.33 to 2.39 Å and 3 O at 2.97 Å. The empty site of O is of kind 1 of 2, which has 6 La at 2.73 Å in the perfect crystal. The site of O that holds N is of kind 2 of 2, which has 4 La at 2.37 to 2.45 Å in the perfect crystal.", "r²SCAN": -0.06, "HSE06": -0.06, "PBEsol": -0.04}], "agreement": {"margin": 0.1, "all methods": {"on_each_member's_sign": {"agree": 14, "disagree": 0, "too_close_to_tell": 2}, "on_each_pair's_order": {"agree": 107, "disagree": 0, "too_close_to_tell": 13}}, "HSE06 against r²SCAN": {"on_each_member's_sign": {"agree": 14, "disagree": 0, "too_close_to_tell": 2}, "on_each_pair's_order": {"agree": 107, "disagree": 0, "too_close_to_tell": 13}, "mean_difference": 0.0375, "mean_absolute_difference_as_percent_of_the_mean_size": 5.1, "mean_absolute_difference_in_changes_between_members_as_percent_of_their_mean_size": 3.1}, "PBEsol against r²SCAN": {"on_each_member's_sign": {"agree": 14, "disagree": 0, "too_close_to_tell": 2}, "on_each_pair's_order": {"agree": 107, "disagree": 0, "too_close_to_tell": 13}, "mean_difference": -0.0431, "mean_absolute_difference_as_percent_of_the_mean_size": 7.6, "mean_absolute_difference_in_changes_between_members_as_percent_of_their_mean_size": 7.8}}}]}